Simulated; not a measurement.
{"material": "Pnma SrV₂O₆(001) on Cmcm MgTi₂O₅(001)", "family": "junctions of semiconductors and insulators", "design": {"substrate": "MgTi2O5", "film": "SrV2O6", "fit": 1}, "method": "One abrupt interface between two stoichiometric slabs in vacuum, at 0 K, with the film strained to the substrate. Indices are on the axes of each space group's standard setting. Each crystal was relaxed beforehand in r²SCAN+rVV10 in VASP. The learned potential PET-MAD ranked its faces and endings, and with D3 chose the arrangement, and but for magnetic metals and some other magnets set the film's thinning and inner displacements and each slab's far face, which DFT holds as they are. r²SCAN+rVV10 in our DFT code (PAW, 480 eV, dipole correction) relaxed up to 6 Å on each side of the interface, and the same atoms of each slab alone, for up to three pairs of endings. The values are those of the pair with the highest work of separation less the cost of its two cuts, which is the potential's less what the bare slabs gain in DFT. Band edges are those of the unstrained bulk crystals in HSE06, plus any spin–orbit shift from r²SCAN in VASP, lined up by the atoms' potentials in each slab's middle, and followed to the interface along any field there.", "check_against_measurements": {"summary": "The valence offsets were compared with published measurements on 103 pairs, whatever face was measured, and the conduction offsets on 40, many of them derived from measured gaps. They were 0.91 and 0.93 eV off (root mean square). Half of the valence offsets were within 0.38 eV, but 19 missed by over 1 eV, and the worst by 3.9 eV. Sorted afterwards, those with a face that is said to be made neutral by a partly filled plane, or with a warning of a field, did no better than predicting no change, and those with a gap of over 6 eV were about 1.2 eV off. The work and the dipole are unchecked. About a fifth of the library was added after this comparison: most of its magnets, ordered alloys and semimetals, every crystal of over 24 atoms, and those with Pr, Nd or a noble gas.", "properties": {"valence offset": {"bar": "missed, with a mean error in a change of 0.92 eV, against a bar of 0.35 and 1.76 for predicting no change", "least_change_taken_as_resolved": "0.95 eV"}, "conduction offset": {"bar": "missed, with a mean error in a change of 0.70 eV, against a bar of 0.35 and 1.42 for predicting no change", "least_change_taken_as_resolved": "0.95 eV"}}}, "known_limit": "Our DFT code often warns that a k-mesh, which is shifted off Γ, lacks the crystal's symmetry. For 107 bulk crystals with that warning, the HSE06 gaps were within 0.1 eV of VASP's. Its effect on the slabs is untested.", "warnings": ["Only those faces of SrV₂O₆ that have small cells were tried, so it may have one of lower energy.", "Nothing tests how far the two crystals would react in time, or whether this interface could be grown. Other faces, endings or oxygen contents can give very different values."], "substrate": {"formula": "MgTi2O5", "space_group": "Cmcm", "lattice_lengths_A": [3.732, 9.705, 9.969], "face": "(001)", "cells_in_the_ending": 1, "outer_planes_before_relaxing": "O, TiO at 0.5 Å, TiO at 1.8 Å, O at 2.3 Å", "on_the_relaxed_bare_face": "each element's outermost atom lies at a depth of 0.0 Å for O, 0.7 Å for Ti and 3.6 Å for Mg", "hse06_gap_eV": 4.45, "r2scan_rvv10_gap_without_spin_orbit_coupling_eV": 3.23, "spin_orbit_coupling_included": false, "bare_ionisation_energy_eV": 8.08, "bare_electron_affinity_eV": 3.63}, "film": {"formula": "SrV2O6", "space_group": "Pnma", "lattice_lengths_A": [9.663, 3.646, 12.536], "face": "(001)", "cells_in_the_ending": 1, "outer_planes_before_relaxing": "O, VO₂ at 0.7 Å, SrVO at 1.2 Å, O at 2.4 Å", "on_the_relaxed_bare_face": "each element's outermost atom lies at a depth of 0.0 Å for O, 0.8 Å for V and 1.2 Å for Sr", "note": "The lattice lengths are the unstrained crystal's, and the bare levels the strained film's.", "hse06_gap_eV": 4.21, "r2scan_rvv10_gap_without_spin_orbit_coupling_eV": 2.97, "spin_orbit_coupling_included": true, "bare_ionisation_energy_eV": 8.16, "bare_electron_affinity_eV": 3.96}, "fit": "1 cell of SrV₂O₆(001) on 2 of MgTi₂O₅(001), with [010] along [100], in 36.2 Å² and 118 atoms; the film is strained by +2.4% and +0.4% in the plane and −0.9% along its normal", "values": {"valence_offset_eV": -0.27, "conduction_offset_eV": -0.52, "work_of_separation_J_per_m2": 1.3, "shortest_distance_across_A": 2.01, "interface_dipole_eV": -0.19, "alignment": "staggered (type II), with the lower conduction edge in SrV₂O₆ and the higher valence edge in MgTi₂O₅"}, "standard_errors": {}, "definitions": {"valence_offset_eV": "The film's valence edge less the substrate's.", "conduction_offset_eV": "The film's conduction edge less the substrate's.", "work_of_separation_J_per_m2": "The energy to part the interface into two relaxed slabs, with the film still strained.", "shortest_distance_across_A": "The shortest distance between an atom of the substrate and one of the film.", "interface_dipole_eV": "How far joining raises the film's levels against the substrate's, from where a common vacuum level puts them."}, "search": ["the learned potential PET-MAD, with D3's dispersion, relaxed 32 placings of 2 pairs of endings, and has a work of separation of 1.33 J/m² for this one", "MgTi₂O₅ ends, before relaxing and in one cell of its face, in O, TiO at 0.5 Å, TiO at 1.8 Å, O at 2.3 Å", "SrV₂O₆ ends, before relaxing and in one cell of its face, in O, VO₂ at 0.7 Å, SrVO at 1.2 Å, O at 2.4 Å"], "other_endings": ["in the same DFT with MgTi₂O₅ ending in MgO, O at 1.4 Å, TiO at 1.8 Å, which ranks 0.42 J/m² behind: valence offset −1.73 eV, conduction offset −1.97 eV, dipole +0.19 eV and work of separation 0.89 J/m², with a bare ionisation energy of 6.25 eV for MgTi₂O₅ and O–Mg nearest across (its joined cell's furthest atom, of O, moved 0.48 Å)"], "bonding": "shortest distance across 2.01 Å (O–Ti, the film's atom first); contacts within 1.17 times their covalent radii and 0.7 Å of both atoms' shortest: O–Ti 5.5 per nm² at 2.01–2.19 Å, V–O 2.8 per nm² at 2.24 Å, Sr–O 5.5 per nm² at 2.69 Å", "structure": {"cell_A": [[3.732, 0.0, 0.0], [0.0, 9.705, 0.0], [0.0, 0.0, 51.2]], "symbols": "Mg O O Ti O O Ti O Mg O O Ti O O Ti O Mg O O Ti O O Ti O Mg O O Ti O O Ti O Mg O O Ti O O Ti O Mg O O Ti O O Ti O Mg O O Ti O O Ti O Mg O O Ti O O Ti O O O V O O Sr V O O O O V Sr O O V O O O O V O O Sr V O O O O V Sr O O V O O O O V O O Sr V O O O O V Sr O O V O O", "substrate_atoms": 64, "positions_from_the_learned_potential_A": [[3.73, 2.02, 7.02], [1.87, 2.63, 6.89], [3.73, 0.44, 8.11], [1.86, 3.54, 8.58], [3.73, 3.07, 8.74], [1.87, 1.78, 9.92], [0.0, 1.26, 9.98], [1.87, 4.4, 10.43], [1.87, 2.95, 11.79], [0.0, 2.12, 11.79], [1.87, 4.4, 13.15], [0.0, 1.29, 13.62], [1.87, 1.81, 13.66], [3.73, 3.04, 14.9], [1.87, 3.56, 14.95], [3.73, 0.46, 15.41], [3.73, 1.91, 16.77], [1.87, 2.74, 16.77], [3.73, 0.46, 18.13], [1.87, 3.56, 18.6], [3.73, 3.04, 18.64], [1.87, 1.81, 19.89], [0.0, 1.29, 19.93], [1.87, 4.4, 20.4], [1.87, 2.93, 21.71], [3.73, 2.1, 21.74], [1.87, 4.46, 23.02], [0.0, 1.29, 23.62], [1.87, 1.74, 23.55], [3.73, 3.07, 24.6], [1.86, 3.5, 24.67], [0.0, 0.5, 25.45], [1.87, 6.88, 7.02], [0.0, 7.48, 6.89], [1.86, 5.29, 8.11], [3.73, 8.39, 8.58], [1.86, 7.93, 8.74], [3.73, 6.63, 9.92], [1.87, 6.12, 9.98], [0.0, 9.25, 10.43], [3.73, 7.8, 11.79], [1.87, 6.97, 11.79], [3.73, 9.25, 13.15], [1.87, 6.15, 13.62], [3.73, 6.66, 13.66], [1.87, 7.9, 14.9], [3.73, 8.41, 14.95], [1.87, 5.31, 15.41], [1.87, 6.76, 16.77], [3.73, 7.59, 16.77], [1.87, 5.31, 18.13], [3.73, 8.41, 18.6], [1.87, 7.9, 18.64], [3.73, 6.66, 19.89], [1.87, 6.15, 19.93], [3.73, 9.25, 20.4], [0.0, 7.8, 21.78], [1.87, 6.97, 21.78], [0.0, 9.22, 23.19], [1.87, 6.16, 23.69], [0.0, 6.68, 23.72], [1.87, 7.96, 24.96], [0.0, 8.42, 24.94], [1.87, 5.21, 25.34], [1.86, 7.79, 44.31], [3.72, 0.15, 43.85], [1.86, 9.28, 43.57], [1.86, 1.66, 43.5], [3.72, 3.66, 43.53], [1.86, 5.48, 43.13], [0.01, 2.0, 43.12], [1.86, 8.94, 41.99], [3.73, 6.5, 41.7], [3.73, 1.79, 41.48], [1.86, 4.1, 41.13], [3.72, 6.82, 40.08], [1.86, 0.7, 40.01], [3.73, 8.46, 39.82], [1.86, 6.5, 39.65], [1.86, 4.48, 39.57], [3.73, 4.94, 39.3], [1.86, 3.0, 38.75], [3.73, 0.91, 38.24], [1.86, 8.69, 37.66], [3.73, 9.15, 37.39], [3.73, 7.13, 37.35], [1.86, 5.17, 37.21], [3.73, 3.23, 37.01], [1.86, 6.79, 36.91], [3.73, 9.5, 35.81], [1.86, 2.19, 35.5], [1.86, 7.04, 35.28], [3.73, 4.64, 34.97], [1.86, 1.94, 33.86], [3.73, 8.08, 33.77], [1.86, 0.31, 33.57], [3.73, 2.27, 33.42], [3.73, 4.3, 33.38], [1.86, 3.83, 33.11], [3.72, 5.76, 32.55], [1.86, 7.85, 32.02], [3.73, 0.07, 31.41], [1.86, 9.3, 31.14], [1.86, 1.6, 31.06], [3.73, 3.56, 30.94], [1.86, 5.52, 30.9], [0.0, 1.93, 30.62], [1.87, 8.94, 29.57], [3.73, 6.75, 29.58], [3.73, 1.62, 28.99], [1.87, 3.95, 28.96], [3.62, 6.73, 27.95], [1.86, 0.53, 27.42], [0.01, 8.23, 27.1], [1.86, 6.42, 27.75], [1.87, 4.44, 27.45], [3.73, 4.95, 27.31], [1.86, 2.94, 26.6]], "relaxed_positions_A": [[3.73, 2.02, 7.02], [1.87, 2.63, 6.89], [3.73, 0.44, 8.11], [1.86, 3.54, 8.58], [3.73, 3.07, 8.74], [1.87, 1.78, 9.92], [0.0, 1.26, 9.98], [1.87, 4.4, 10.43], [1.87, 2.95, 11.79], [0.0, 2.12, 11.79], [1.87, 4.4, 13.15], [0.0, 1.29, 13.62], [1.87, 1.81, 13.66], [3.73, 3.04, 14.9], [1.87, 3.56, 14.95], [3.73, 0.46, 15.41], [3.73, 1.91, 16.77], [1.87, 2.74, 16.77], [3.73, 0.46, 18.13], [1.87, 3.56, 18.6], [3.73, 3.04, 18.64], [1.87, 1.81, 19.89], [0.0, 1.29, 19.93], [1.87, 4.4, 20.4], [1.87, 2.93, 21.71], [3.73, 2.09, 21.75], [1.87, 4.45, 23.01], [-0.0, 1.3, 23.61], [1.86, 1.74, 23.55], [3.73, 3.07, 24.6], [1.86, 3.51, 24.67], [-0.0, 0.5, 25.45], [1.87, 6.88, 7.02], [0.0, 7.48, 6.89], [1.86, 5.29, 8.11], [3.73, 8.39, 8.58], [1.86, 7.93, 8.74], [3.73, 6.63, 9.92], [1.87, 6.12, 9.98], [0.0, 9.25, 10.43], [3.73, 7.8, 11.79], [1.87, 6.97, 11.79], [3.73, 9.25, 13.15], [1.87, 6.15, 13.62], [3.73, 6.66, 13.66], [1.87, 7.9, 14.9], [3.73, 8.41, 14.95], [1.87, 5.31, 15.41], [1.87, 6.76, 16.77], [3.73, 7.59, 16.77], [1.87, 5.31, 18.13], [3.73, 8.41, 18.6], [1.87, 7.9, 18.64], [3.73, 6.66, 19.89], [1.87, 6.15, 19.93], [3.73, 9.25, 20.4], [0.0, 7.79, 21.77], [1.87, 6.96, 21.79], [0.0, 9.22, 23.18], [1.87, 6.16, 23.68], [0.0, 6.67, 23.72], [1.87, 7.96, 24.96], [0.0, 8.43, 24.92], [1.86, 5.21, 25.35], [1.86, 7.8, 44.31], [3.72, 0.16, 43.86], [1.86, 9.29, 43.57], [1.86, 1.67, 43.5], [3.72, 3.67, 43.53], [1.86, 5.49, 43.13], [0.01, 2.01, 43.12], [1.86, 8.95, 41.99], [3.73, 6.51, 41.7], [3.73, 1.8, 41.49], [1.86, 4.11, 41.14], [3.72, 6.83, 40.08], [1.86, 0.71, 40.02], [3.73, 8.46, 39.82], [1.86, 6.51, 39.65], [1.86, 4.49, 39.57], [3.73, 4.94, 39.31], [1.86, 3.01, 38.76], [3.73, 0.92, 38.24], [1.86, 8.7, 37.67], [3.73, 9.16, 37.4], [3.73, 7.14, 37.35], [1.86, 5.18, 37.21], [3.73, 3.24, 37.01], [1.86, 6.8, 36.91], [3.73, 9.51, 35.82], [1.86, 2.2, 35.5], [1.86, 7.05, 35.28], [3.73, 4.65, 34.97], [1.86, 1.95, 33.86], [3.73, 8.09, 33.77], [1.86, 0.32, 33.57], [3.73, 2.28, 33.43], [3.73, 4.31, 33.39], [1.86, 3.84, 33.11], [3.72, 5.77, 32.55], [1.86, 7.86, 32.02], [3.73, 0.06, 31.41], [1.86, 9.31, 31.14], [1.86, 1.61, 31.08], [3.73, 3.57, 30.96], [1.86, 5.54, 30.88], [-0.0, 1.93, 30.62], [1.87, 8.94, 29.57], [3.73, 6.76, 29.59], [3.73, 1.63, 29.0], [1.86, 3.96, 28.97], [3.62, 6.72, 27.95], [1.86, 0.51, 27.39], [0.01, 8.22, 27.1], [1.86, 6.41, 27.75], [1.86, 4.42, 27.44], [3.72, 4.94, 27.31], [1.86, 2.93, 26.59]], "largest_force_eV_per_A": 0.049}, "run_times": ["structure search with the learned potential PET-MAD and D3 (118 atoms): 238 s on 16 vCPUs (AMD EPYC).", "r²SCAN+rVV10 potentials and edges of a bulk crystal in our DFT code, 2 runs (16 to 36 atoms): 15 to 26 s each on 16 vCPUs (Intel Xeon).", "HSE06 band edges of a bulk crystal in our DFT code (16 atoms): 21 s on 16 vCPUs (Intel Xeon).", "HSE06 band edges of a bulk crystal in our DFT code (36 atoms): 17 s on 60 vCPUs (AMD EPYC).", "r²SCAN+rVV10 relaxation of a slab in our DFT code, 5 runs (54 to 118 atoms): 50 to 715 s each on 16 vCPUs (Intel Xeon).", "r²SCAN+rVV10 single point of a slab in our DFT code, 5 runs (54 to 118 atoms): 25 to 127 s each on 16 vCPUs (Intel Xeon)."]}